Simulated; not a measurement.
{"series": "Wet etching by OH⁻, with 6 further water molecules: Si(SiH₃)–SiH₃, with OH or F on the centre", "what_changes": "the number of F groups on the centre", "about": "These values are gathered from the members' own records, and the series may have further members that aren't given here. A pair of members is compared in the methods that have both. The methods disagree on it if two put it in opposite orders, each by more than any stated margin, and it's otherwise too close to tell if one is within that margin. Signs are counted likewise. A percentage is null where the mean size is within the margin. Agreement between methods doesn't show that they're right.", "quantities": [{"quantity": "the free-energy barrier at 25 °C, in kJ/mol, as the largest rise from the separate reactants, their complex or an intermediate", "methods_and_checks": ["Each cluster is a free molecule, whose name gives the bond that breaks after a dash, or as atoms 1 and 2 of its SMILES, and one step's rate isn't a film's etch rate. The functionals' values are def2-TZVPD single points by PySCF 2.15.1, in SMD water unless another continuum is named, on B3LYP-D4's structures, which a learned potential proposed, and with B3LYP-D4's vibrations. Any CCSD(T) is Psi4 1.11's DLPNO, with MP2's correction to the basis limit and ωB97M-V's solvation. The separate reactants are the cluster alone, and the etchant with its waters, each at 1 mol/L but for water, which is pure. Every method's barrier is along the path whose top is the lowest found by ωB97M-V, though it may start from a minimum beside that path, and every method's highest free energy is on that same path, which needn't be the lowest by the other methods. These calculations missed their check against measurements. ωB97M-V's barriers are 13 kJ/mol (17%) off on average for molecules in water, and order 49 of 53 clearly different pairs rightly, but its differences are about as far off as the measured ones are large. Against films' etch rates it's 27 kJ/mol (30%) off for Si, Ge and their compounds, and 44 (54%) too low for metals' oxides. It orders only 24 of 35 clear pairs of films rightly, and wrongly makes nitride faster than silica in dilute HF, and Ge slower than Si in H₂O₂.", "Water's own path also runs in such a bath, so a barrier above water's doesn't mean that this etchant slows the step."], "members": [{"member": "Si(SiH₃)(OH)₂–SiH₃", "note": "Associative.", "ωB97M-V": 53.3, "PBE0-D3(BJ)": 59.7, "r²SCAN-D4": 56.7, "LC-ωPBE-D3(BJ)": 52.5, "ωB97M-V in C-PCM": 52.9}, {"member": "Si(SiH₃)F₂–SiH₃", "note": "Associative. Its record lists a doubt.", "ωB97M-V": 41.1, "PBE0-D3(BJ)": 37.2, "r²SCAN-D4": 39.3, "LC-ωPBE-D3(BJ)": 56.9, "ωB97M-V in C-PCM": 38.1}], "agreement": {"margin": 4.0, "all methods": {"on_each_member's_sign": {"agree": 2, "disagree": 0}, "on_each_pair's_order": {"agree": 0, "disagree": 1}}, "PBE0-D3(BJ) against ωB97M-V": {"on_each_member's_sign": {"agree": 2, "disagree": 0}, "on_each_pair's_order": {"agree": 1, "disagree": 0}, "mean_difference": 1.25, "mean_absolute_difference_as_percent_of_the_mean_size": 10.9, "mean_absolute_difference_in_changes_between_members_as_percent_of_their_mean_size": 84.4}, "r²SCAN-D4 against ωB97M-V": {"on_each_member's_sign": {"agree": 2, "disagree": 0}, "on_each_pair's_order": {"agree": 1, "disagree": 0}, "mean_difference": 0.8, "mean_absolute_difference_as_percent_of_the_mean_size": 5.5, "mean_absolute_difference_in_changes_between_members_as_percent_of_their_mean_size": 42.6}, "LC-ωPBE-D3(BJ) against ωB97M-V": {"on_each_member's_sign": {"agree": 2, "disagree": 0}, "on_each_pair's_order": {"agree": 0, "disagree": 1}, "mean_difference": 7.5, "mean_absolute_difference_as_percent_of_the_mean_size": 17.6, "mean_absolute_difference_in_changes_between_members_as_percent_of_their_mean_size": 136.1}, "ωB97M-V in C-PCM against ωB97M-V": {"on_each_member's_sign": {"agree": 2, "disagree": 0}, "on_each_pair's_order": {"agree": 1, "disagree": 0}, "mean_difference": -1.7, "mean_absolute_difference_as_percent_of_the_mean_size": 3.6, "mean_absolute_difference_in_changes_between_members_as_percent_of_their_mean_size": 21.3}}}, {"quantity": "the path's highest free energy above the separate reactants at 25 °C, in kJ/mol", "methods_and_checks": ["Each cluster is a free molecule, whose name gives the bond that breaks after a dash, or as atoms 1 and 2 of its SMILES, and one step's rate isn't a film's etch rate. The functionals' values are def2-TZVPD single points by PySCF 2.15.1, in SMD water unless another continuum is named, on B3LYP-D4's structures, which a learned potential proposed, and with B3LYP-D4's vibrations. Any CCSD(T) is Psi4 1.11's DLPNO, with MP2's correction to the basis limit and ωB97M-V's solvation. The separate reactants are the cluster alone, and the etchant with its waters, each at 1 mol/L but for water, which is pure. Every method's barrier is along the path whose top is the lowest found by ωB97M-V, though it may start from a minimum beside that path, and every method's highest free energy is on that same path, which needn't be the lowest by the other methods. These calculations missed their check against measurements. ωB97M-V's barriers are 13 kJ/mol (17%) off on average for molecules in water, and order 49 of 53 clearly different pairs rightly, but its differences are about as far off as the measured ones are large. Against films' etch rates it's 27 kJ/mol (30%) off for Si, Ge and their compounds, and 44 (54%) too low for metals' oxides. It orders only 24 of 35 clear pairs of films rightly, and wrongly makes nitride faster than silica in dilute HF, and Ge slower than Si in H₂O₂.", "Water's own path also runs in such a bath, so a barrier above water's doesn't mean that this etchant slows the step."], "members": [{"member": "Si(SiH₃)(OH)₂–SiH₃", "ωB97M-V": 35.6, "PBE0-D3(BJ)": 36.0, "r²SCAN-D4": 30.2, "LC-ωPBE-D3(BJ)": 40.5, "ωB97M-V in C-PCM": 28.1}, {"member": "Si(SiH₃)F₂–SiH₃", "ωB97M-V": 24.5, "PBE0-D3(BJ)": 32.8, "r²SCAN-D4": 27.3, "LC-ωPBE-D3(BJ)": 29.6, "ωB97M-V in C-PCM": 20.8}], "agreement": {"margin": 4.0, "all methods": {"on_each_member's_sign": {"agree": 2, "disagree": 0}, "on_each_pair's_order": {"agree": 0, "disagree": 0, "too_close_to_tell": 1}}, "PBE0-D3(BJ) against ωB97M-V": {"on_each_member's_sign": {"agree": 2, "disagree": 0}, "on_each_pair's_order": {"agree": 0, "disagree": 0, "too_close_to_tell": 1}, "mean_difference": 4.35, "mean_absolute_difference_as_percent_of_the_mean_size": 14.5, "mean_absolute_difference_in_changes_between_members_as_percent_of_their_mean_size": 71.2}, "r²SCAN-D4 against ωB97M-V": {"on_each_member's_sign": {"agree": 2, "disagree": 0}, "on_each_pair's_order": {"agree": 0, "disagree": 0, "too_close_to_tell": 1}, "mean_difference": -1.3, "mean_absolute_difference_as_percent_of_the_mean_size": 13.6, "mean_absolute_difference_in_changes_between_members_as_percent_of_their_mean_size": 73.9}, "LC-ωPBE-D3(BJ) against ωB97M-V": {"on_each_member's_sign": {"agree": 2, "disagree": 0}, "on_each_pair's_order": {"agree": 1, "disagree": 0}, "mean_difference": 5.0, "mean_absolute_difference_as_percent_of_the_mean_size": 16.6, "mean_absolute_difference_in_changes_between_members_as_percent_of_their_mean_size": 1.8}, "ωB97M-V in C-PCM against ωB97M-V": {"on_each_member's_sign": {"agree": 2, "disagree": 0}, "on_each_pair's_order": {"agree": 1, "disagree": 0}, "mean_difference": -5.6, "mean_absolute_difference_as_percent_of_the_mean_size": 18.6, "mean_absolute_difference_in_changes_between_members_as_percent_of_their_mean_size": 34.2}}}]}